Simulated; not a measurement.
{"material": "Pnma LaAsTe(100) on Cmc2₁ Bi₂GeO₅(110)", "family": "junctions of semiconductors and insulators", "design": {"substrate": "Bi2GeO5", "film": "LaAsTe", "fit": 1}, "method": "One abrupt interface between two stoichiometric slabs in vacuum, at 0 K, with the film strained to the substrate. Indices are on the axes of each space group's standard setting. Each crystal was relaxed beforehand in r²SCAN+rVV10 in VASP. The learned potential PET-MAD ranked its faces and endings, and with D3 chose the arrangement, and but for magnetic metals and some other magnets set the film's thinning and inner displacements and each slab's far face, which DFT holds as they are. r²SCAN+rVV10 in our DFT code (PAW, 480 eV, dipole correction) relaxed up to 6 Å on each side of the interface, and the same atoms of each slab alone, for up to three pairs of endings. The values are those of the pair with the highest work of separation less the cost of its two cuts, which is the potential's less what the bare slabs gain in DFT. Band edges are those of the unstrained bulk crystals in HSE06, plus any spin–orbit shift, lined up by the atoms' potentials in each slab's middle, and followed to the interface along any field there. The spin–orbit shifts of Bi₂GeO₅ and LaAsTe are HSE06's own, on that build. They're how far the whole zone's edges move, against the mean potential, when the coupling is turned on.", "check_against_measurements": {"summary": "The valence offsets were compared with published measurements on 103 pairs, whatever face was measured, and the conduction offsets on 40, many of them derived from measured gaps. They were 0.91 and 0.93 eV off (root mean square). Half of the valence offsets were within 0.38 eV, but 19 missed by over 1 eV, and the worst by 3.9 eV. Sorted afterwards, those with a face that is said to be made neutral by a partly filled plane, or with a warning of a field, did no better than predicting no change, and those with a gap of over 6 eV were about 1.2 eV off. The work and the dipole are unchecked. About a fifth of the library was added after this comparison: most of its magnets, ordered alloys and semimetals, every crystal of over 24 atoms, and those with Pr, Nd or a noble gas.", "properties": {"valence offset": {"bar": "missed, with a mean error in a change of 0.92 eV, against a bar of 0.35 and 1.76 for predicting no change", "least_change_taken_as_resolved": "0.95 eV"}, "conduction offset": {"bar": "missed, with a mean error in a change of 0.70 eV, against a bar of 0.35 and 1.42 for predicting no change", "least_change_taken_as_resolved": "0.95 eV"}}}, "known_limit": "Our DFT code often warns that a k-mesh, which is shifted off Γ, lacks the crystal's symmetry. For 107 bulk crystals with that warning, the HSE06 gaps were within 0.1 eV of VASP's. Its effect on the slabs is untested.", "warnings": ["Nothing tests how far the two crystals would react in time, or whether this interface could be grown. Other faces, endings or oxygen contents can give very different values."], "caution": "Some of these results are doubtful; see the notes after them.", "substrate": {"formula": "Bi2GeO5", "space_group": "Cmc2_1", "lattice_lengths_A": [15.671, 5.484, 5.356], "face": "(110)", "cells_in_the_ending": 1, "outer_planes_before_relaxing": "BiO, O₃ at 1.0 Å, Ge at 1.3 Å, BiO at 1.8 Å", "on_the_relaxed_bare_face": "each element's outermost atom lies at a depth of 0.0 Å for Bi, 0.4 Å for O and 1.7 Å for Ge", "hse06_gap_eV": 3.43, "r2scan_rvv10_gap_without_spin_orbit_coupling_eV": 2.92, "spin_orbit_coupling_included": true, "bare_ionisation_energy_eV": 6.01, "bare_electron_affinity_eV": 2.57}, "film": {"formula": "LaAsTe", "space_group": "Pnma", "lattice_lengths_A": [7.898, 4.183, 10.36], "face": "(100)", "cells_in_the_ending": 1, "outer_planes_before_relaxing": "La, AsTe at 1.5 Å, AsTe at 2.9 Å", "on_the_relaxed_bare_face": "each element's outermost atom lies at a depth of 0.0 Å for La, 0.8 Å for Te and 1.1 Å for As", "note": "The lattice lengths are the unstrained crystal's, and the bare levels the strained film's.", "hse06_gap_eV": 0.4, "r2scan_rvv10_gap_without_spin_orbit_coupling_eV": 0.27, "spin_orbit_coupling_included": true, "bare_ionisation_energy_eV": 2.67, "bare_electron_affinity_eV": 2.27}, "fit": "2 cells of LaAsTe(100) on 2 of Bi₂GeO₅(110), with [010] along [1-10], in 88.9 Å² and 200 atoms; the film is strained by +3.4% and −0.8% in the plane and −0.9% along its normal", "values": {"valence_offset_eV": 2.95, "conduction_offset_eV": -0.08, "work_of_separation_J_per_m2": 1.23, "shortest_distance_across_A": 2.38, "interface_dipole_eV": -0.39, "alignment": "between types I and II, as the two conduction edges are nearly level"}, "standard_errors": {}, "definitions": {"valence_offset_eV": "The film's valence edge less the substrate's.", "conduction_offset_eV": "The film's conduction edge less the substrate's.", "work_of_separation_J_per_m2": "The energy to part the interface into two relaxed slabs, with the film still strained.", "shortest_distance_across_A": "The shortest distance between an atom of the substrate and one of the film.", "interface_dipole_eV": "How far joining raises the film's levels against the substrate's, from where a common vacuum level puts them."}, "search": ["the learned potential PET-MAD, with D3's dispersion, relaxed 32 placings, and has a work of separation of 1.29 J/m² for this one", "Bi₂GeO₅ ends, before relaxing and in one cell of its face, in BiO, O₃ at 1.0 Å, Ge at 1.3 Å, BiO at 1.8 Å", "LaAsTe ends, before relaxing and in one cell of its face, in La, AsTe at 1.5 Å, AsTe at 2.9 Å"], "other_endings": [], "bonding": "shortest distance across 2.38 Å (La–O, the film's atom first); contacts within 1.17 times their covalent radii and 0.7 Å of both atoms' shortest: La–O 5.6 per nm² at 2.38–2.58 Å, As–Bi 1.1 per nm² at 2.69 Å, Te–Bi 1.1 per nm² at 2.91 Å", "structure": {"cell_A": [[0.0, 8.301, 0.0], [-10.712, 0.0, 0.0], [0.0, 0.0, 60.48]], "symbols": "Bi O O O O Ge Bi O O Bi Ge O O O O Bi Bi O O O O Ge Bi O O Bi Ge O O O O Bi Bi O O O O Ge Bi O O Bi Ge O O O O Bi Bi O O O O Ge Bi O O Bi Ge O O O O Bi Bi O O O O Ge Bi O O Bi Ge O O O O Bi Bi O O O O Ge Bi O O Bi Ge O O O O Bi Bi O O O O Ge Bi O O Bi Ge O O O O Bi Bi O O O O Ge Bi O O Bi Ge O O O O Bi La Te As As Te La La Te As As Te La La Te As As Te La La Te As As Te La La Te As As Te La La Te As As Te La La Te As As Te La La Te As As Te La La Te As As Te La La Te As As Te La La Te As As Te La La Te As As Te La", "substrate_atoms": 128, "positions_from_the_learned_potential_A": [[-5.74, 4.07, 7.87], [-1.88, 5.55, 8.25], [-1.57, 2.5, 8.46], [-4.65, 3.33, 9.48], [-2.17, 8.28, 9.56], [-2.37, 6.58, 9.56], [-5.62, 1.25, 9.68], [-4.1, 6.26, 9.87], [-1.45, 5.92, 10.96], [-2.88, 3.51, 10.95], [-5.08, 6.04, 11.36], [-4.56, 4.55, 12.05], [-1.21, 1.88, 11.48], [-3.9, 1.79, 11.67], [-4.9, 7.4, 12.41], [-2.69, 0.08, 12.54], [-5.36, 2.53, 13.22], [-2.23, 3.69, 13.25], [-1.22, 0.83, 14.11], [-3.9, 0.8, 14.21], [-2.23, 6.56, 14.26], [-2.51, 4.87, 14.49], [-5.34, 7.51, 14.9], [-4.22, 4.69, 15.0], [-1.55, 4.37, 15.92], [-2.66, 1.54, 16.02], [-5.19, 4.19, 16.43], [-4.9, 2.5, 16.66], [-1.22, 8.26, 16.71], [-3.9, 8.22, 16.81], [-4.9, 5.37, 17.67], [-2.66, 6.51, 17.76], [-5.34, 0.73, 18.34], [-2.23, 1.88, 18.43], [-1.22, 7.32, 19.29], [-3.9, 7.29, 19.39], [-2.23, 4.75, 19.43], [-2.51, 3.06, 19.67], [-5.34, 5.7, 20.08], [-4.22, 2.88, 20.17], [-1.55, 2.55, 21.1], [-2.66, 8.03, 21.2], [-5.19, 2.38, 21.61], [-4.9, 0.69, 21.84], [-1.22, 6.45, 21.89], [-3.9, 6.41, 21.98], [-4.89, 3.53, 22.87], [-2.76, 4.68, 22.99], [-5.37, 7.28, 23.47], [-2.13, 0.15, 23.58], [-1.24, 5.55, 24.54], [-3.87, 5.55, 24.69], [-2.39, 2.96, 24.7], [-2.52, 1.25, 24.85], [-5.41, 4.03, 25.48], [-4.2, 0.75, 25.29], [-1.54, 0.8, 26.26], [-2.44, 6.2, 26.3], [-5.24, 0.63, 26.7], [-4.95, 7.62, 27.82], [-1.24, 4.61, 27.05], [-3.82, 4.76, 27.36], [-5.08, 2.07, 27.68], [-2.48, 3.16, 28.0], [-0.38, 4.07, 7.87], [-7.24, 5.55, 8.25], [-6.92, 2.5, 8.46], [-10.01, 3.33, 9.48], [-7.52, 8.28, 9.56], [-7.72, 6.58, 9.56], [-0.26, 1.25, 9.68], [-9.46, 6.26, 9.87], [-6.8, 5.92, 10.96], [-8.24, 3.51, 10.95], [-10.44, 6.04, 11.36], [-9.92, 4.55, 12.05], [-6.57, 1.88, 11.48], [-9.26, 1.79, 11.67], [-10.26, 7.4, 12.41], [-8.05, 0.08, 12.54], [-0.01, 2.53, 13.22], [-7.58, 3.69, 13.25], [-6.57, 0.83, 14.11], [-9.25, 0.8, 14.21], [-7.58, 6.56, 14.26], [-7.87, 4.87, 14.49], [-10.7, 7.51, 14.9], [-9.58, 4.69, 15.0], [-6.9, 4.37, 15.92], [-8.02, 1.54, 16.02], [-10.55, 4.19, 16.43], [-10.26, 2.5, 16.66], [-6.57, 8.26, 16.71], [-9.25, 8.22, 16.81], [-10.26, 5.37, 17.67], [-8.02, 6.51, 17.76], [-10.7, 0.73, 18.34], [-7.58, 1.88, 18.43], [-6.57, 7.32, 19.29], [-9.25, 7.29, 19.39], [-7.58, 4.75, 19.43], [-7.87, 3.06, 19.67], [-10.7, 5.7, 20.08], [-9.58, 2.88, 20.17], [-6.9, 2.55, 21.1], [-8.02, 8.03, 21.2], [-10.55, 2.38, 21.61], [-10.26, 0.69, 21.84], [-6.57, 6.45, 21.89], [-9.25, 6.41, 21.98], [-10.21, 3.52, 22.87], [-8.01, 4.75, 22.98], [-0.01, 7.29, 23.45], [-7.5, 0.18, 23.49], [-6.62, 5.59, 24.59], [-9.27, 5.48, 24.63], [-7.53, 2.94, 24.8], [-7.85, 1.25, 24.79], [-10.71, 3.88, 25.31], [-9.57, 1.05, 25.19], [-6.91, 0.49, 26.13], [-8.26, 6.17, 26.46], [-10.52, 0.58, 26.67], [-10.35, 7.18, 26.82], [-6.62, 4.69, 27.28], [-9.3, 4.44, 27.14], [-10.18, 1.81, 27.83], [-8.17, 2.82, 27.81], [-10.61, 3.12, 52.61], [-2.06, 1.05, 51.81], [-8.61, 1.05, 51.56], [-9.33, 3.13, 50.11], [-5.16, 3.14, 50.11], [-2.04, 3.13, 49.13], [-7.15, 1.06, 48.78], [-10.58, 1.06, 47.78], [-3.98, 1.06, 47.7], [-3.14, 3.15, 46.31], [-7.25, 3.12, 46.27], [-10.52, 3.12, 45.26], [-5.17, 1.04, 44.85], [-1.9, 1.05, 43.84], [-8.5, 1.08, 43.81], [-9.3, 3.11, 42.39], [-5.19, 3.15, 42.36], [-1.91, 3.15, 41.34], [-7.27, 1.08, 40.95], [-10.54, 1.07, 39.92], [-3.95, 1.04, 39.9], [-3.14, 3.15, 38.48], [-7.25, 3.12, 38.45], [-10.52, 3.12, 37.43], [-5.17, 1.04, 37.03], [-1.9, 1.05, 36.01], [-8.5, 1.08, 35.98], [-9.41, 3.27, 34.5], [-5.29, 3.15, 34.52], [-1.98, 3.1, 33.47], [-7.51, 1.11, 33.13], [-10.6, 1.13, 32.15], [-3.97, 0.59, 32.5], [-3.21, 3.36, 30.61], [-7.32, 3.23, 30.6], [-5.13, 0.96, 29.76], [-10.61, 7.27, 52.61], [-2.06, 5.2, 51.81], [-8.61, 5.2, 51.56], [-9.33, 7.28, 50.11], [-5.16, 7.29, 50.11], [-2.04, 7.28, 49.13], [-7.15, 5.21, 48.78], [-10.58, 5.21, 47.78], [-3.98, 5.21, 47.7], [-3.14, 7.3, 46.31], [-7.25, 7.27, 46.27], [-10.52, 7.27, 45.26], [-5.17, 5.19, 44.85], [-1.9, 5.2, 43.84], [-8.5, 5.23, 43.81], [-9.3, 7.27, 42.39], [-5.19, 7.3, 42.36], [-1.91, 7.3, 41.34], [-7.27, 5.23, 40.95], [-10.54, 5.22, 39.92], [-3.95, 5.19, 39.9], [-3.14, 7.3, 38.48], [-7.25, 7.27, 38.45], [-10.52, 7.27, 37.43], [-5.17, 5.19, 37.03], [-1.9, 5.2, 36.01], [-8.5, 5.23, 35.98], [-9.29, 7.31, 34.65], [-5.24, 7.37, 34.43], [-1.63, 7.22, 33.53], [-7.36, 5.29, 33.07], [-10.48, 5.06, 32.22], [-3.99, 5.26, 32.01], [-3.09, 7.23, 30.86], [-7.5, 7.36, 30.53], [-5.28, 5.44, 29.06]], "relaxed_positions_A": [[-5.74, 4.07, 7.87], [-1.88, 5.55, 8.25], [-1.57, 2.5, 8.46], [-4.65, 3.33, 9.48], [-2.17, 8.28, 9.56], [-2.37, 6.58, 9.56], [-5.62, 1.25, 9.68], [-4.1, 6.26, 9.87], [-1.45, 5.92, 10.96], [-2.88, 3.51, 10.95], [-5.08, 6.04, 11.36], [-4.56, 4.55, 12.05], [-1.21, 1.88, 11.48], [-3.9, 1.79, 11.67], [-4.9, 7.4, 12.41], [-2.69, 0.08, 12.54], [-5.36, 2.53, 13.22], [-2.23, 3.69, 13.25], [-1.22, 0.83, 14.11], [-3.9, 0.8, 14.21], [-2.23, 6.56, 14.26], [-2.51, 4.87, 14.49], [-5.34, 7.51, 14.9], [-4.22, 4.69, 15.0], [-1.55, 4.37, 15.92], [-2.66, 1.54, 16.02], [-5.19, 4.19, 16.43], [-4.9, 2.5, 16.66], [-1.22, 8.26, 16.71], [-3.9, 8.22, 16.81], [-4.9, 5.37, 17.67], [-2.66, 6.51, 17.76], [-5.34, 0.73, 18.34], [-2.23, 1.88, 18.43], [-1.22, 7.32, 19.29], [-3.9, 7.29, 19.39], [-2.23, 4.75, 19.43], [-2.51, 3.06, 19.67], [-5.34, 5.7, 20.08], [-4.22, 2.88, 20.17], [-1.55, 2.55, 21.1], [-2.66, 8.03, 21.2], [-5.19, 2.38, 21.61], [-4.9, 0.69, 21.84], [-1.22, 6.45, 21.89], [-3.9, 6.41, 21.98], [-4.9, 3.56, 22.84], [-2.76, 4.68, 23.0], [-5.37, 7.26, 23.48], [-2.14, 0.15, 23.54], [-1.23, 5.54, 24.54], [-3.86, 5.56, 24.68], [-2.38, 2.96, 24.66], [-2.52, 1.26, 24.81], [-5.39, 4.01, 25.5], [-4.2, 0.78, 25.23], [-1.54, 0.79, 26.21], [-2.44, 6.2, 26.3], [-5.24, 0.62, 26.64], [-4.92, 7.62, 27.74], [-1.23, 4.62, 27.05], [-3.81, 4.73, 27.31], [-5.15, 2.08, 27.59], [-2.44, 3.17, 28.05], [-0.38, 4.07, 7.87], [-7.24, 5.55, 8.25], [-6.92, 2.5, 8.46], [-10.01, 3.33, 9.48], [-7.52, 8.28, 9.56], [-7.72, 6.58, 9.56], [-0.26, 1.25, 9.68], [-9.46, 6.26, 9.87], [-6.8, 5.92, 10.96], [-8.24, 3.51, 10.95], [-10.44, 6.04, 11.36], [-9.92, 4.55, 12.05], [-6.57, 1.88, 11.48], [-9.26, 1.79, 11.67], [-10.26, 7.4, 12.41], [-8.05, 0.08, 12.54], [-0.01, 2.53, 13.22], [-7.58, 3.69, 13.25], [-6.57, 0.83, 14.11], [-9.25, 0.8, 14.21], [-7.58, 6.56, 14.26], [-7.87, 4.87, 14.49], [-10.7, 7.51, 14.9], [-9.58, 4.69, 15.0], [-6.9, 4.37, 15.92], [-8.02, 1.54, 16.02], [-10.55, 4.19, 16.43], [-10.26, 2.5, 16.66], [-6.57, 8.26, 16.71], [-9.25, 8.22, 16.81], [-10.26, 5.37, 17.67], [-8.02, 6.51, 17.76], [-10.7, 0.73, 18.34], [-7.58, 1.88, 18.43], [-6.57, 7.32, 19.29], [-9.25, 7.29, 19.39], [-7.58, 4.75, 19.43], [-7.87, 3.06, 19.67], [-10.7, 5.7, 20.08], [-9.58, 2.88, 20.17], [-6.9, 2.55, 21.1], [-8.02, 8.03, 21.2], [-10.55, 2.38, 21.61], [-10.26, 0.69, 21.84], [-6.57, 6.45, 21.89], [-9.25, 6.41, 21.98], [-10.23, 3.53, 22.85], [-7.99, 4.74, 23.01], [0.0, 7.28, 23.46], [-7.54, 0.16, 23.45], [-6.6, 5.59, 24.58], [-9.26, 5.48, 24.64], [-7.52, 2.93, 24.73], [-7.87, 1.24, 24.75], [-10.7, 3.88, 25.33], [-9.58, 1.08, 25.17], [-6.91, 0.45, 26.06], [-8.26, 6.18, 26.5], [-10.53, 0.59, 26.65], [-10.35, 7.2, 26.79], [-6.61, 4.66, 27.24], [-9.29, 4.45, 27.14], [-10.24, 1.87, 27.78], [-8.17, 2.82, 27.81], [-10.67, 3.16, 52.57], [-2.12, 1.09, 51.77], [-8.67, 1.09, 51.52], [-9.39, 3.17, 50.07], [-5.22, 3.18, 50.07], [-2.1, 3.17, 49.09], [-7.21, 1.09, 48.74], [-10.64, 1.09, 47.74], [-4.05, 1.09, 47.66], [-3.2, 3.19, 46.27], [-7.31, 3.16, 46.23], [-10.59, 3.15, 45.22], [-5.23, 1.08, 44.82], [-1.96, 1.08, 43.8], [-8.56, 1.12, 43.77], [-9.37, 3.15, 42.35], [-5.25, 3.19, 42.32], [-1.97, 3.19, 41.3], [-7.33, 1.11, 40.91], [-10.6, 1.11, 39.88], [-4.01, 1.07, 39.86], [-3.2, 3.19, 38.44], [-7.31, 3.16, 38.41], [-10.59, 3.15, 37.39], [-5.23, 1.08, 36.99], [-1.96, 1.08, 35.97], [-8.56, 1.12, 35.94], [-9.47, 3.25, 34.42], [-5.31, 3.2, 34.44], [-1.94, 3.14, 33.47], [-7.55, 1.12, 33.08], [-10.6, 1.17, 32.09], [-4.04, 0.64, 32.52], [-3.23, 3.42, 30.61], [-7.32, 3.27, 30.55], [-5.14, 0.98, 29.7], [-10.67, 7.31, 52.57], [-2.12, 5.24, 51.77], [-8.67, 5.24, 51.52], [-9.39, 7.32, 50.07], [-5.22, 7.33, 50.07], [-2.1, 7.32, 49.09], [-7.21, 5.24, 48.74], [-10.64, 5.24, 47.74], [-4.05, 5.24, 47.66], [-3.2, 7.34, 46.27], [-7.31, 7.31, 46.23], [-10.59, 7.31, 45.22], [-5.23, 5.23, 44.82], [-1.96, 5.24, 43.8], [-8.56, 5.27, 43.77], [-9.37, 7.3, 42.35], [-5.25, 7.34, 42.32], [-1.97, 7.34, 41.3], [-7.33, 5.27, 40.91], [-10.6, 5.26, 39.88], [-4.01, 5.22, 39.86], [-3.2, 7.34, 38.44], [-7.31, 7.31, 38.41], [-10.59, 7.31, 37.39], [-5.23, 5.23, 36.99], [-1.96, 5.24, 35.97], [-8.56, 5.27, 35.94], [-9.34, 7.35, 34.58], [-5.25, 7.38, 34.33], [-1.63, 7.27, 33.51], [-7.48, 5.32, 33.04], [-10.53, 5.12, 32.12], [-4.04, 5.3, 32.02], [-3.12, 7.28, 30.85], [-7.55, 7.39, 30.4], [-5.27, 5.46, 29.06]], "largest_force_eV_per_A": 0.03}, "notes_on_the_results": {"warnings": ["Alone, the slab of LaAsTe has states deep in its gap, as a face that isn't fully reconstructed does. Its bare levels, the dipole and the work may therefore be far from a real surface's, and so may the line-up where the crystals hardly bond.", "The joined cell has next to no gap in r²SCAN, so the offsets depend on how the states there are filled.", "The crystals have begun to react or mix, and the values include that. These atoms have lost at least half of their shortest bonds to their own crystal, and are bonded to the other: 1 As of LaAsTe (from As to Bi).", "The comparison with measurements had no search of the whole zone, and took every spin–orbit shift from r²SCAN, so it doesn't test how the edges of Bi₂GeO₅ and LaAsTe are found here."]}, "run_times": ["structure search with the learned potential PET-MAD and D3 (200 atoms): 644 s on 16 vCPUs (AMD EPYC).", "r²SCAN+rVV10 potentials and edges of a bulk crystal in our DFT code, 2 runs (12 to 16 atoms): 10 to 19 s each on 16 vCPUs (AMD EPYC, Intel Xeon).", "HSE06 band edges of a bulk crystal in our DFT code, 2 runs (12 to 16 atoms): 24 to 34 s each on 16 vCPUs (AMD EPYC, Intel Xeon).", "r²SCAN+rVV10 relaxation of a slab in our DFT code, 3 runs (72 to 200 atoms): 129 to 790 s each on 16 vCPUs (AMD EPYC, Intel Xeon).", "r²SCAN+rVV10 single point of a slab in our DFT code, 3 runs (72 to 200 atoms): 71 to 413 s each on 16 vCPUs (AMD EPYC).", "HSE06 band edges of Bi₂GeO₅, at listed points and over the zone, in our DFT code (16 atoms): 24 s on 16 vCPUs (Intel Xeon).", "HSE06 band edges of Bi₂GeO₅ over the zone, without and with spin–orbit coupling, each started from r²SCAN, in our DFT code (16 atoms): 368 s on 16 vCPUs (Intel Xeon).", "HSE06 band edges of LaAsTe, at listed points and over the zone, in our DFT code (12 atoms): 36 s on 16 vCPUs (AMD EPYC).", "HSE06 band edges of LaAsTe over the zone, without and with spin–orbit coupling, each started from r²SCAN, in our DFT code (12 atoms): 912 s on 16 vCPUs (Intel Xeon)."]}